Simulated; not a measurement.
{"formula": "LaCu9Al4", "space_group": "I4/mcm", "property": "orbital make-up of the electronic states", "method": {"name": "r²SCAN, with Löwdin's projections of the states", "program": "our DFT code", "known_error": "In our tests on 61 crystals, our DFT code and VASP agreed within 0.05 eV on a centre and 1 point on a share nine times in ten, but another choice of orbitals often changes a share by 10 to 60% of itself, and typically moves a centre by 0.1 eV, or by 0.3 for an early metal's d and 0.7 for a metal's p."}, "notes": ["Our DFT code projects the states on free atoms' orbitals, made orthogonal by Löwdin's method, and our own script averages over energy, so counts and shares are approximate.", "A shell's centre is the mean energy of the middle 80% of its filled states, over all its element's atoms, and its marks are the means around their 10% and 90% points. Its count includes its share of the bonds, so a formally empty shell has one too.", "Energies are from the Fermi level, and states are counted down to −12 eV, or −17 for La 5d and Al 3p. A shell may have gaps between its marks, so its centre is a mean and needn't be a level. Weight in a distant band can pull a mark far out, and the centre too.", "Densities of states are of both spins, and are converged to about 5%, except beside narrow peaks and in dips. Those at the Fermi level are averaged over about 0.1 eV, so beside a steep edge they take in its tail.", "The rest of the states lies in shells that aren't named, such as most elements' outer s, or in no orbital, as between the atoms. Most metals' empty p shells aren't projected on, so their neighbours' counts and shares take in part of that weight.", "The d shell of La is wide enough to take in part of the neighbours' states, so its weight in the filled states and at the Fermi level can be too high.", "The f shell of La is empty in the free atom, so its count is mixed in from other states, and its weight in the filled states and at the Fermi level depends much on the projection."], "values": {"filled_shells": {"La 5d": {"electrons_per_atom": 2.3, "centre_eV": -2.25, "lower_mark_eV": -6.0, "upper_mark_eV": -0.2}, "La 4f": {"electrons_per_atom": 0.2, "centre_eV": -1.8, "lower_mark_eV": -4.5, "upper_mark_eV": -0.2}, "Cu 3d": {"electrons_per_atom": 9.7, "centre_eV": -3.27, "lower_mark_eV": -4.5, "upper_mark_eV": -2.1}, "Al 3p": {"electrons_per_atom": 2.7, "centre_eV": -3.29, "lower_mark_eV": -7.2, "upper_mark_eV": -0.4}}, "states_at_the_fermi_level_per_eV_per_atom": 0.44, "mean_states_per_eV_per_atom_in_ranges_from_the_fermi_level": {"−1.5 to 0 eV": 0.47, "−0.3 to 0 eV": 0.5, "0 to 0.3 eV": 0.39, "0 to 1.5 eV": 0.24}, "shares_at_the_fermi_level_percent": {"Al 3p": 41, "Cu 3d": 19, "La 5d": 17, "La 4f": 2, "the rest": 22}, "states_at_the_fermi_level_per_eV_per_atom_of_its_element": {"La 5d": 1.02, "La 4f": 0.099, "Cu 3d": 0.13, "Al 3p": 0.63}}, "structure": {"cell": {"a": 8.279, "c": 11.652}, "sites": [["La", "4a", 0, 0, 0.25], ["Cu", "4d", 0, 0.5, 0], ["Cu", "16k", 0.0597, 0.2045, 0], ["Cu", "16l", 0.1149, 0.6149, 0.3216], ["Al", "16l", 0.181, 0.681, 0.1201]], "relaxed_in": "r²SCAN", "starting_structure": "a guess, made by putting other elements into another crystal's structure, and relaxing or resizing it with learned potentials"}, "ground_state": {"method": "r²SCAN", "program": "our DFT code", "energy_above_hull_meV_per_atom": 0, "magnetic_order": "none"}, "notes_on_the_results": {"notes": ["Within 1.5 eV of the Fermi level the density of states, per eV and atom and averaged over about 0.1 eV, is highest (0.54) at −0.50 eV. Within 1.5 eV of the Fermi level it is lowest (0.099) at +1.00 eV."]}, "run_times": {"this_property": ["Our DFT code, r²SCAN single point with density of states (28 atoms, 6×6×6 k-mesh, 11×11×11 k-mesh for the density of states): 2.7 min on 16 vCPUs (Intel Xeon)."]}}